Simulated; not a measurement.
{"material": "Ia-3 In₂O₃(100) on Aea2 Si₂CN₄(100)", "family": "junctions of semiconductors and insulators", "design": {"substrate": "Si2CN4", "film": "In2O3", "fit": 1}, "method": "One abrupt interface between two stoichiometric slabs in vacuum, at 0 K, with the film strained to the substrate. Indices are on the axes of each space group's standard setting. Each crystal was relaxed beforehand in r²SCAN+rVV10 in VASP. The learned potential PET-MAD ranked its faces and endings, and with D3 chose the arrangement, and but for magnetic metals and some other magnets set the film's thinning and inner displacements and each slab's far face, which DFT holds as they are. r²SCAN+rVV10 in our DFT code (PAW, 480 eV, dipole correction) relaxed up to 6 Å on each side of the interface, and the same atoms of each slab alone, for up to three pairs of endings. The values are those of the pair with the highest work of separation less the cost of its two cuts, which is the potential's less what the bare slabs gain in DFT. Band edges are those of the unstrained bulk crystals in HSE06, plus any spin–orbit shift from r²SCAN in VASP, lined up by the atoms' potentials in each slab's middle, and followed to the interface along any field there.", "check_against_measurements": {"summary": "The valence offsets were compared with published measurements on 103 pairs, whatever face was measured, and the conduction offsets on 40, many of them derived from measured gaps. They were 0.91 and 0.93 eV off (root mean square). Half of the valence offsets were within 0.38 eV, but 19 missed by over 1 eV, and the worst by 3.9 eV. Sorted afterwards, those with a face that is said to be made neutral by a partly filled plane, or with a warning of a field, did no better than predicting no change, and those with a gap of over 6 eV were about 1.2 eV off. The work and the dipole are unchecked. About a fifth of the library was added after this comparison: most of its magnets, ordered alloys and semimetals, every crystal of over 24 atoms, and those with Pr, Nd or a noble gas.", "properties": {"valence offset": {"bar": "missed, with a mean error in a change of 0.92 eV, against a bar of 0.35 and 1.76 for predicting no change", "least_change_taken_as_resolved": "0.95 eV"}, "conduction offset": {"bar": "missed, with a mean error in a change of 0.70 eV, against a bar of 0.35 and 1.42 for predicting no change", "least_change_taken_as_resolved": "0.95 eV"}}}, "known_limit": "Our DFT code often warns that a k-mesh, which is shifted off Γ, lacks the crystal's symmetry. For 107 bulk crystals with that warning, the HSE06 gaps were within 0.1 eV of VASP's. Its effect on the slabs is untested.", "warnings": ["Only those faces of In₂O₃ that have small cells were tried, so it may have one of lower energy.", "Nothing tests how far the two crystals would react in time, or whether this interface could be grown. Other faces, endings or oxygen contents can give very different values."], "caution": "Some of these results are doubtful; see the notes after them.", "substrate": {"formula": "Si2CN4", "space_group": "Aea2", "lattice_lengths_A": [5.447, 13.937, 4.835], "face": "(100)", "cells_in_the_ending": 1, "outer_planes_before_relaxing": "SiN, CN₂ at 0.7 Å, SiN at 1.3 Å, SiN at 2.8 Å", "on_the_relaxed_bare_face": "each element's outermost atom lies at a depth of 0.0 Å for N, 0.4 Å for C and 0.5 Å for Si", "hse06_gap_eV": 5.77, "r2scan_rvv10_gap_without_spin_orbit_coupling_eV": 4.9, "spin_orbit_coupling_included": false, "bare_ionisation_energy_eV": 7.69, "bare_electron_affinity_eV": 1.92}, "film": {"formula": "In2O3", "space_group": "Ia-3", "lattice_lengths_A": [10.15, 10.15, 10.15], "face": "(100)", "cells_in_the_ending": 1, "outer_planes_before_relaxing": "O₂, In₂ at 1.2 Å, In₂ at 1.5 Å, O₆ at 2.3 Å (the cut goes through a plane of O₈, and leaves it partly filled, with O₂)", "on_the_relaxed_bare_face": "each element's outermost atom lies at a depth of 0.0 Å for O and 1.2 Å for In", "note": "The lattice lengths are the unstrained crystal's, and the bare levels the strained film's.", "hse06_gap_eV": 2.6, "r2scan_rvv10_gap_without_spin_orbit_coupling_eV": 1.61, "spin_orbit_coupling_included": true, "bare_ionisation_energy_eV": 8.32, "bare_electron_affinity_eV": 5.72}, "fit": "1 cell of In₂O₃(100) on 3 of Si₂CN₄(100), with [001] along [01-3], in 101.1 Å² and 307 atoms; the film is strained by +1.1% and −2.9% in the plane and +1.0% along its normal", "values": {"valence_offset_eV": -0.39, "conduction_offset_eV": -3.55, "work_of_separation_J_per_m2": 1.7, "shortest_distance_across_A": 1.6, "interface_dipole_eV": 0.25, "alignment": "staggered (type II), with the lower conduction edge in In₂O₃ and the higher valence edge in Si₂CN₄"}, "standard_errors": {}, "definitions": {"valence_offset_eV": "The film's valence edge less the substrate's.", "conduction_offset_eV": "The film's conduction edge less the substrate's.", "work_of_separation_J_per_m2": "The energy to part the interface into two relaxed slabs, with the film still strained.", "shortest_distance_across_A": "The shortest distance between an atom of the substrate and one of the film.", "interface_dipole_eV": "How far joining raises the film's levels against the substrate's, from where a common vacuum level puts them."}, "search": ["the learned potential PET-MAD, with D3's dispersion, relaxed 48 placings of 2 pairs of endings, and has a work of separation of 1.60 J/m² for this one", "Si₂CN₄ ends, before relaxing and in one cell of its face, in SiN, CN₂ at 0.7 Å, SiN at 1.3 Å, SiN at 2.8 Å", "In₂O₃ ends, before relaxing and in one cell of its face, in O₂, In₂ at 1.2 Å, In₂ at 1.5 Å, O₆ at 2.3 Å (the cut goes through a plane of O₈, and leaves it partly filled, with O₂)"], "other_endings": ["in the same DFT with In₂O₃ ending in O, In₂ at 1.2 Å, In₂ at 1.5 Å, O₇ at 2.4 Å (the cut goes through a plane of O₈, and leaves it partly filled, with O), which ranks 0.29 J/m² behind: valence offset −1.30 eV, conduction offset −4.47 eV, dipole −0.78 eV and work of separation 1.32 J/m², with a bare ionisation energy of 8.21 eV for In₂O₃ and O–Si nearest across (its joined cell's furthest atom, of O, moved 1.66 Å; less sure, for states deep in a bare slab's gap, a rearranged joined cell, a rearranged bare slab and the start of a reaction or of mixing)"], "bonding": "shortest distance across 1.60 Å (O–Si, the film's atom first); contacts within 1.17 times their covalent radii and 0.7 Å of both atoms' shortest: O–Si 2.0 per nm² at 1.60–1.61 Å, In–N 3.0 per nm² at 2.08–2.32 Å", "structure": {"cell_A": [[7.253, 6.968, 0.0], [-7.253, 6.968, 0.0], [0.0, 0.0, 56.0]], "symbols": "N Si N C N Si N N Si N C N Si N N Si N C N Si N N Si N C N Si N N Si N C N Si N N Si N C N Si N N Si N C N Si N N Si N C N Si N N Si N C N Si N N Si N C N Si N N Si N C N Si N N Si N C N Si N N Si N C N Si N N Si N C N Si N N Si N C N Si N N Si N C N Si N N Si N C N Si N N Si N C N Si N N Si N C N Si N N Si N C N Si N N Si N C N Si N O O In In In In O O O O O O O O O O In In In In In In In In O O O O O O O O O O O O In In In In In In In In O O O O O O O O O O O O In In In In In In In In O O O O O O O O O O O O In In In In In In In In O O O O O O O O O O O O In In In In In In In In O O O O O O O O O O O O In In In In In In In In O O O O O O O O O O O O In In In In In In In In O O O O O O O O O O In In In In O O", "substrate_atoms": 147, "positions_from_the_learned_potential_A": [[1.68, 9.65, 7.44], [0.19, 9.3, 7.94], [-0.53, 7.8, 7.87], [-0.29, 6.6, 7.9], [-4.99, 5.42, 7.93], [2.4, 10.76, 8.46], [-0.75, 10.46, 8.73], [1.68, 10.71, 10.07], [0.0, 11.07, 10.19], [-0.27, 12.73, 10.38], [2.2, 6.93, 10.68], [2.19, 8.1, 10.96], [2.42, 9.76, 11.3], [-0.75, 10.16, 11.46], [1.68, 10.14, 12.81], [0.01, 9.78, 12.97], [-0.27, 8.16, 13.35], [-0.24, 6.97, 13.49], [-5.11, 5.77, 13.63], [2.42, 11.12, 14.02], [-0.74, 10.77, 14.17], [1.68, 10.77, 15.54], [0.01, 11.12, 15.69], [-0.27, 12.74, 16.07], [2.18, 6.97, 16.22], [2.14, 8.16, 16.36], [2.42, 9.78, 16.74], [-0.74, 10.14, 16.9], [1.68, 10.14, 18.26], [0.01, 9.78, 18.41], [-0.27, 8.16, 18.8], [-0.24, 6.97, 18.94], [-5.11, 5.77, 19.08], [2.42, 11.12, 19.46], [-0.74, 10.77, 19.62], [1.67, 10.76, 20.95], [0.01, 11.17, 21.14], [-0.16, 12.85, 21.33], [2.25, 7.04, 21.67], [2.25, 8.22, 21.92], [2.43, 9.88, 22.22], [-0.75, 10.26, 22.38], [1.67, 10.41, 23.65], [0.05, 9.95, 23.94], [0.02, 8.26, 24.21], [-0.17, 7.1, 24.44], [-4.57, 6.08, 23.67], [-4.72, 4.64, 24.61], [-0.79, 10.74, 25.14], [-3.15, 9.65, 7.44], [-4.64, 9.3, 7.94], [-5.37, 7.8, 7.87], [-5.12, 6.6, 7.9], [4.68, 5.42, 7.93], [-2.44, 10.76, 8.46], [1.66, 3.5, 8.73], [-3.16, 10.71, 10.07], [2.42, 4.1, 10.19], [2.15, 5.76, 10.38], [-2.63, 6.93, 10.68], [-2.65, 8.1, 10.96], [-2.41, 9.76, 11.3], [1.67, 3.19, 11.46], [-3.15, 10.14, 12.81], [2.42, 2.82, 12.97], [-5.11, 8.16, 13.35], [-5.08, 6.97, 13.49], [4.56, 5.77, 13.63], [-2.41, 11.12, 14.02], [1.68, 3.8, 14.17], [-3.15, 10.77, 15.54], [2.42, 4.15, 15.69], [2.14, 5.77, 16.07], [-2.66, 6.97, 16.22], [-2.69, 8.16, 16.36], [-2.41, 9.78, 16.74], [1.68, 3.17, 16.9], [-3.15, 10.14, 18.26], [2.42, 2.82, 18.41], [-5.11, 8.16, 18.8], [-5.08, 6.97, 18.94], [4.56, 5.77, 19.08], [-2.41, 11.12, 19.46], [1.68, 3.8, 19.62], [-3.17, 10.77, 20.96], [2.42, 4.21, 21.14], [2.19, 5.87, 21.41], [-2.58, 7.05, 21.66], [-2.65, 8.21, 21.98], [-2.42, 9.88, 22.24], [1.65, 3.3, 22.38], [-3.18, 10.4, 23.68], [2.42, 3.06, 23.94], [-4.98, 8.37, 24.32], [-4.76, 7.23, 24.0], [5.18, 5.98, 23.75], [-2.23, 11.49, 24.66], [1.64, 3.99, 25.12], [-0.73, 2.68, 7.44], [-2.22, 2.33, 7.94], [4.3, 7.8, 7.87], [4.55, 6.6, 7.9], [-0.15, 5.42, 7.93], [-0.02, 3.79, 8.46], [-3.17, 3.5, 8.73], [-0.74, 3.74, 10.07], [-2.42, 4.1, 10.19], [-2.69, 5.76, 10.38], [7.04, 6.93, 10.68], [-0.23, 1.13, 10.96], [0.0, 2.79, 11.3], [-3.16, 3.19, 11.46], [-0.74, 3.17, 12.81], [-2.41, 2.82, 12.97], [4.56, 8.16, 13.35], [4.59, 6.97, 13.49], [-0.27, 5.77, 13.63], [0.01, 4.15, 14.02], [-3.15, 3.8, 14.17], [-0.74, 3.8, 15.54], [-2.41, 4.15, 15.69], [-2.69, 5.77, 16.07], [7.01, 6.97, 16.22], [-0.27, 1.2, 16.36], [0.01, 2.82, 16.74], [-3.15, 3.17, 16.9], [-0.74, 3.17, 18.26], [-2.41, 2.82, 18.41], [4.56, 8.16, 18.8], [4.59, 6.97, 18.94], [-0.27, 5.77, 19.08], [0.01, 4.15, 19.46], [-3.15, 3.8, 19.62], [-0.74, 3.8, 20.98], [-2.4, 4.22, 21.13], [-2.56, 5.9, 21.33], [7.09, 7.03, 21.67], [-0.22, 1.23, 21.96], [-0.01, 2.89, 22.26], [-3.15, 3.31, 22.37], [-0.78, 3.32, 23.75], [-2.47, 2.98, 23.96], [4.64, 8.27, 24.25], [4.93, 7.13, 24.01], [-0.38, 5.93, 24.62], [-0.0, 4.31, 24.94], [-3.28, 3.86, 25.13], [-6.34, 7.3, 48.56], [-2.93, 7.33, 48.56], [-1.4, 7.01, 47.36], [-0.61, 0.66, 47.35], [2.62, 7.32, 46.79], [-4.64, 7.32, 47.33], [4.72, 6.94, 46.62], [-4.55, 5.37, 46.27], [-4.72, 9.26, 46.27], [0.52, 7.69, 46.63], [-0.98, 2.39, 46.27], [-1.03, 5.27, 46.28], [-2.68, 7.42, 45.72], [2.78, 9.08, 45.78], [-6.59, 7.21, 45.73], [2.46, 5.56, 45.78], [0.82, 2.2, 45.02], [-2.84, 5.46, 45.02], [0.87, 9.0, 44.86], [4.37, 5.63, 44.87], [0.49, 5.72, 44.96], [1.21, 12.47, 44.81], [4.75, 8.91, 44.96], [-3.23, 9.13, 44.81], [-2.9, 3.66, 43.88], [-1.13, 9.04, 44.0], [0.88, 4.0, 43.88], [-0.89, 12.56, 44.0], [1.13, 7.34, 43.59], [4.11, 7.29, 43.59], [-4.83, 8.74, 43.48], [-4.44, 5.89, 43.48], [-3.1, 10.93, 43.61], [-1.19, 5.8, 43.49], [-0.82, 1.86, 43.49], [1.09, 10.67, 43.61], [-1.01, 10.8, 42.74], [-1.01, 3.83, 42.66], [2.9, 11.03, 42.35], [6.01, 7.12, 42.36], [2.34, 3.6, 42.35], [-0.77, 7.51, 42.37], [-4.63, 7.31, 41.96], [2.62, 7.31, 42.03], [-2.55, 7.15, 41.26], [2.79, 5.32, 41.21], [2.44, 9.31, 41.21], [-6.72, 7.48, 41.25], [0.48, 3.75, 41.16], [-2.49, 3.91, 41.15], [-0.89, 9.38, 41.15], [-1.12, 12.22, 41.15], [4.5, 7.48, 40.81], [-4.47, 9.13, 40.78], [0.74, 7.15, 40.81], [-4.8, 5.5, 40.78], [0.8, 9.06, 39.8], [4.43, 5.57, 39.8], [0.8, 2.09, 39.8], [-2.82, 5.57, 39.8], [0.55, 12.77, 39.83], [1.06, 5.34, 39.77], [-2.57, 8.83, 39.83], [4.18, 9.28, 39.77], [-2.89, 10.63, 38.79], [-1.17, 2.02, 38.82], [0.87, 10.96, 38.8], [-0.84, 5.64, 38.82], [-6.12, 7.39, 38.45], [-3.15, 7.23, 38.45], [2.5, 8.73, 38.45], [2.73, 5.89, 38.45], [-3.09, 4.0, 38.35], [-1.18, 12.79, 38.39], [-0.83, 8.8, 38.39], [1.07, 3.66, 38.35], [-1.01, 3.83, 37.59], [-1.01, 10.8, 37.56], [2.87, 4.06, 37.24], [-1.26, 7.09, 37.23], [2.36, 10.57, 37.24], [6.5, 7.54, 37.23], [2.62, 7.31, 36.88], [-4.64, 7.31, 36.92], [4.7, 7.15, 36.13], [-4.46, 5.32, 36.09], [-4.81, 9.31, 36.09], [0.54, 7.48, 36.13], [0.48, 10.72, 36.03], [-2.49, 10.88, 36.03], [-0.89, 2.41, 36.02], [-1.12, 5.25, 36.02], [-2.75, 7.48, 35.68], [2.78, 9.13, 35.65], [-6.52, 7.15, 35.68], [2.45, 5.5, 35.65], [0.8, 2.09, 34.67], [-2.82, 5.57, 34.67], [0.8, 9.06, 34.67], [4.43, 5.57, 34.67], [0.55, 5.8, 34.7], [1.06, 12.31, 34.65], [4.69, 8.83, 34.7], [-3.08, 9.28, 34.65], [-2.89, 3.66, 33.67], [-1.17, 8.99, 33.7], [0.87, 4.0, 33.67], [-0.84, 12.61, 33.7], [1.13, 7.39, 33.32], [4.1, 7.23, 33.32], [-4.75, 8.73, 33.33], [-4.52, 5.89, 33.33], [-3.09, 10.97, 33.22], [-1.18, 5.83, 33.26], [-0.83, 1.83, 33.26], [1.07, 10.63, 33.22], [-1.01, 10.8, 32.5], [-1.01, 3.83, 32.48], [2.85, 10.99, 32.1], [5.96, 7.08, 32.09], [2.38, 3.63, 32.11], [-0.73, 7.56, 32.1], [-4.65, 7.32, 31.72], [2.62, 7.33, 31.77], [-2.55, 7.22, 30.89], [2.83, 5.34, 30.99], [2.4, 9.3, 30.92], [-6.73, 7.43, 30.86], [0.48, 3.78, 30.98], [-2.5, 3.85, 30.99], [-0.84, 9.4, 30.94], [-1.19, 12.21, 30.95], [4.51, 7.51, 30.58], [-4.49, 9.1, 30.49], [0.72, 7.15, 30.59], [-4.78, 5.52, 30.48], [0.79, 8.91, 29.36], [4.4, 5.7, 29.4], [0.63, 2.16, 29.63], [-2.63, 5.51, 29.7], [0.46, 12.56, 29.64], [1.06, 5.36, 29.55], [-2.49, 9.05, 29.63], [4.17, 9.26, 29.49], [-2.98, 10.7, 28.46], [-1.18, 2.18, 28.59], [0.86, 10.88, 28.47], [-0.83, 5.55, 28.66], [2.58, 8.76, 28.15], [2.6, 5.99, 28.29], [-3.07, 4.15, 28.2], [-1.07, 12.8, 28.24], [-0.98, 8.85, 28.17], [1.13, 3.54, 28.17], [-1.02, 3.89, 27.35], [-1.04, 10.87, 27.3], [2.67, 4.34, 27.03], [2.56, 10.51, 27.1], [1.7, 11.95, 25.94], [4.36, 4.89, 26.06]], "relaxed_positions_A": [[1.68, 9.65, 7.44], [0.19, 9.3, 7.94], [-0.53, 7.8, 7.87], [-0.29, 6.6, 7.9], [-4.99, 5.42, 7.93], [2.4, 10.76, 8.46], [-0.75, 10.46, 8.73], [1.68, 10.71, 10.07], [0.0, 11.07, 10.19], [-0.27, 12.73, 10.38], [2.2, 6.93, 10.68], [2.19, 8.1, 10.96], [2.42, 9.76, 11.3], [-0.75, 10.16, 11.46], [1.68, 10.14, 12.81], [0.01, 9.78, 12.97], [-0.27, 8.16, 13.35], [-0.24, 6.97, 13.49], [-5.11, 5.77, 13.63], [2.42, 11.12, 14.02], [-0.74, 10.77, 14.17], [1.68, 10.77, 15.54], [0.01, 11.12, 15.69], [-0.27, 12.74, 16.07], [2.18, 6.97, 16.22], [2.14, 8.16, 16.36], [2.42, 9.78, 16.74], [-0.74, 10.14, 16.9], [1.68, 10.14, 18.26], [0.01, 9.78, 18.41], [-0.27, 8.16, 18.8], [-0.24, 6.97, 18.94], [-5.11, 5.77, 19.08], [2.42, 11.12, 19.46], [-0.74, 10.77, 19.62], [1.7, 10.78, 20.99], [0.04, 11.16, 21.13], [-0.19, 12.83, 21.34], [2.28, 7.14, 21.65], [2.27, 8.28, 22.04], [2.48, 9.95, 22.3], [-0.67, 10.31, 22.44], [1.8, 10.47, 23.8], [0.11, 10.09, 24.03], [0.08, 8.37, 24.31], [0.09, 7.2, 24.13], [-4.18, 6.03, 23.78], [-4.44, 4.62, 24.75], [-0.77, 10.84, 25.23], [-3.15, 9.65, 7.44], [-4.64, 9.3, 7.94], [-5.37, 7.8, 7.87], [-5.12, 6.6, 7.9], [4.68, 5.42, 7.93], [-2.44, 10.76, 8.46], [1.66, 3.5, 8.73], [-3.16, 10.71, 10.07], [2.42, 4.1, 10.19], [2.15, 5.76, 10.38], [-2.63, 6.93, 10.68], [-2.65, 8.1, 10.96], [-2.41, 9.76, 11.3], [1.67, 3.19, 11.46], [-3.15, 10.14, 12.81], [2.42, 2.82, 12.97], [-5.11, 8.16, 13.35], [-5.08, 6.97, 13.49], [4.56, 5.77, 13.63], [-2.41, 11.12, 14.02], [1.68, 3.8, 14.17], [-3.15, 10.77, 15.54], [2.42, 4.15, 15.69], [2.14, 5.77, 16.07], [-2.66, 6.97, 16.22], [-2.69, 8.16, 16.36], [-2.41, 9.78, 16.74], [1.68, 3.17, 16.9], [-3.15, 10.14, 18.26], [2.42, 2.82, 18.41], [-5.11, 8.16, 18.8], [-5.08, 6.97, 18.94], [4.56, 5.77, 19.08], [-2.41, 11.12, 19.46], [1.68, 3.8, 19.62], [-3.16, 10.8, 20.99], [2.45, 4.34, 21.09], [2.24, 6.0, 21.25], [-2.5, 7.08, 21.57], [-2.5, 8.24, 21.87], [-2.33, 9.88, 22.22], [1.58, 3.62, 22.49], [-3.09, 10.28, 23.69], [2.54, 2.95, 23.93], [-5.04, 8.27, 24.01], [-4.59, 7.15, 23.91], [5.03, 5.94, 23.8], [-2.26, 11.45, 24.7], [1.69, 3.88, 25.05], [-0.73, 2.68, 7.44], [-2.22, 2.33, 7.94], [4.3, 7.8, 7.87], [4.55, 6.6, 7.9], [-0.15, 5.42, 7.93], [-0.02, 3.79, 8.46], [-3.17, 3.5, 8.73], [-0.74, 3.74, 10.07], [-2.42, 4.1, 10.19], [-2.69, 5.76, 10.38], [7.04, 6.93, 10.68], [-0.23, 1.13, 10.96], [0.0, 2.79, 11.3], [-3.16, 3.19, 11.46], [-0.74, 3.17, 12.81], [-2.41, 2.82, 12.97], [4.56, 8.16, 13.35], [4.59, 6.97, 13.49], [-0.27, 5.77, 13.63], [0.01, 4.15, 14.02], [-3.15, 3.8, 14.17], [-0.74, 3.8, 15.54], [-2.41, 4.15, 15.69], [-2.69, 5.77, 16.07], [7.01, 6.97, 16.22], [-0.27, 1.2, 16.36], [0.01, 2.82, 16.74], [-3.15, 3.17, 16.9], [-0.74, 3.17, 18.26], [-2.41, 2.82, 18.41], [4.56, 8.16, 18.8], [4.59, 6.97, 18.94], [-0.27, 5.77, 19.08], [0.01, 4.15, 19.46], [-3.15, 3.8, 19.62], [-0.75, 3.8, 20.94], [-2.4, 4.24, 21.11], [-2.54, 5.92, 21.24], [7.23, 7.03, 21.51], [0.14, 1.25, 21.65], [0.03, 2.83, 22.1], [-3.11, 3.39, 22.42], [-0.66, 3.27, 23.6], [-2.31, 2.99, 23.94], [4.72, 8.3, 24.19], [4.89, 7.13, 24.02], [0.03, 5.99, 23.96], [0.54, 4.42, 23.98], [-2.93, 3.9, 25.23], [-6.96, 7.32, 48.5], [-3.55, 7.36, 48.51], [-2.03, 7.03, 47.3], [-1.24, 0.68, 47.3], [1.99, 7.34, 46.74], [-5.26, 7.34, 47.28], [4.1, 6.97, 46.57], [-5.17, 5.4, 46.22], [-5.34, 9.29, 46.22], [-0.11, 7.72, 46.57], [-1.6, 2.42, 46.22], [-1.66, 5.3, 46.22], [-3.3, 7.45, 45.67], [2.16, 9.11, 45.73], [-7.21, 7.23, 45.67], [1.83, 5.58, 45.73], [0.2, 2.23, 44.96], [-3.46, 5.48, 44.97], [0.24, 9.02, 44.81], [3.74, 5.66, 44.81], [-0.13, 5.75, 44.9], [0.59, 12.5, 44.76], [4.13, 8.93, 44.9], [-3.85, 9.15, 44.76], [-3.52, 3.69, 43.83], [-1.75, 9.07, 43.95], [0.26, 4.03, 43.83], [-1.51, 12.58, 43.95], [0.5, 7.37, 43.54], [3.49, 7.32, 43.54], [-5.45, 8.76, 43.43], [-5.06, 5.91, 43.43], [-3.73, 10.95, 43.56], [-1.82, 5.82, 43.44], [-1.44, 1.89, 43.43], [0.46, 10.7, 43.56], [-1.63, 10.82, 42.69], [-1.63, 3.86, 42.61], [2.27, 11.05, 42.3], [5.39, 7.14, 42.31], [1.72, 3.63, 42.3], [-1.4, 7.54, 42.31], [-5.26, 7.34, 41.91], [1.99, 7.34, 41.98], [-3.18, 7.17, 41.2], [2.17, 5.34, 41.16], [1.82, 9.34, 41.16], [-7.34, 7.51, 41.2], [-0.15, 3.77, 41.1], [-3.11, 3.94, 41.1], [-1.52, 9.4, 41.09], [-1.75, 12.24, 41.1], [3.88, 7.51, 40.75], [-5.09, 9.15, 40.72], [0.11, 7.17, 40.75], [-5.42, 5.53, 40.72], [0.18, 9.08, 39.75], [3.81, 5.6, 39.75], [0.18, 2.11, 39.75], [-3.44, 5.6, 39.75], [-0.07, 12.79, 39.77], [0.44, 5.37, 39.72], [-3.19, 8.85, 39.77], [3.55, 9.31, 39.72], [-3.51, 10.66, 38.74], [-1.79, 2.04, 38.77], [0.25, 10.99, 38.74], [-1.47, 5.67, 38.77], [-6.74, 7.42, 38.4], [-3.77, 7.26, 38.39], [1.88, 8.76, 38.4], [2.11, 5.92, 38.4], [-3.71, 4.02, 38.29], [-1.8, 12.82, 38.34], [-1.45, 8.83, 38.34], [0.45, 3.69, 38.29], [-1.63, 3.85, 37.54], [-1.63, 10.82, 37.51], [2.25, 4.08, 37.19], [-1.88, 7.11, 37.18], [1.74, 10.6, 37.19], [5.87, 7.56, 37.18], [1.99, 7.34, 36.83], [-5.26, 7.34, 36.87], [4.08, 7.17, 36.08], [-5.08, 5.34, 36.03], [-5.43, 9.34, 36.03], [-0.09, 7.51, 36.08], [-0.15, 10.74, 35.98], [-3.11, 10.9, 35.98], [-1.52, 2.43, 35.97], [-1.75, 5.28, 35.97], [-3.38, 7.51, 35.63], [2.16, 9.15, 35.6], [-7.14, 7.17, 35.63], [1.83, 5.53, 35.6], [0.18, 2.11, 34.62], [-3.45, 5.6, 34.62], [0.18, 9.08, 34.62], [3.81, 5.6, 34.62], [-0.07, 5.83, 34.65], [0.44, 12.34, 34.6], [4.06, 8.85, 34.65], [-3.7, 9.31, 34.6], [-3.51, 3.69, 33.62], [-1.79, 9.01, 33.65], [0.25, 4.02, 33.62], [-1.47, 12.64, 33.65], [0.51, 7.42, 33.27], [3.48, 7.26, 33.27], [-5.37, 8.76, 33.28], [-5.14, 5.92, 33.28], [-3.71, 10.99, 33.17], [-1.8, 5.85, 33.21], [-1.45, 1.86, 33.21], [0.45, 10.66, 33.17], [-1.63, 10.82, 32.46], [-1.62, 3.85, 32.41], [2.24, 11.01, 32.06], [5.34, 7.12, 32.06], [1.75, 3.66, 32.04], [-1.35, 7.57, 32.07], [-5.28, 7.35, 31.67], [1.99, 7.32, 31.73], [-3.18, 7.22, 30.85], [2.2, 5.35, 30.9], [1.78, 9.3, 30.9], [-7.37, 7.54, 30.8], [-0.14, 3.83, 30.86], [-3.12, 3.87, 30.94], [-1.46, 9.4, 30.91], [-1.81, 12.24, 30.94], [3.89, 7.53, 30.54], [-5.14, 9.12, 30.39], [0.07, 7.1, 30.53], [-5.41, 5.57, 30.44], [0.15, 8.9, 29.4], [3.8, 5.73, 29.4], [-0.0, 2.24, 29.48], [-3.26, 5.52, 29.65], [-0.17, 12.67, 29.66], [0.41, 5.38, 29.37], [-3.11, 9.03, 29.62], [3.52, 9.26, 29.45], [-3.59, 10.7, 28.51], [-1.84, 2.19, 28.48], [0.21, 10.92, 28.58], [-1.52, 5.55, 28.48], [1.88, 8.75, 28.12], [2.04, 5.99, 28.19], [-3.81, 4.12, 28.23], [-1.67, 12.84, 28.24], [-1.6, 8.84, 28.17], [0.42, 3.61, 27.9], [-1.88, 3.89, 27.22], [-1.62, 10.85, 27.39], [2.24, 4.33, 27.01], [1.72, 10.55, 27.22], [1.92, 12.09, 25.98], [4.14, 4.67, 26.05]], "largest_force_eV_per_A": 0.02}, "notes_on_the_results": {"warnings": ["In₂O₃'s bare levels, and so the dipole, are those of its partly filled plane, and may be far from a real surface's. So may the line-up, where the crystals hardly bond.", "The joined cell has rearranged, moving an atom of N in Si₂CN₄ by 1.2 Å and an atom of O in In₂O₃ by 2.5 Å, and another search could end elsewhere.", "The crystals have begun to react or mix, and the values include that. These atoms have lost at least half of their shortest bonds to their own crystal, and are bonded to the other: 1 O of In₂O₃ (from In to Si)."]}, "run_times": ["structure search with the learned potential PET-MAD and D3 (307 atoms): 2,080 s on 16 vCPUs (AMD EPYC).", "r²SCAN+rVV10 potentials and edges of a bulk crystal in our DFT code, 2 runs (14 to 40 atoms): 5 to 42 s each on 16 vCPUs (AMD EPYC, Intel Xeon).", "HSE06 band edges of a bulk crystal in our DFT code (14 atoms): 16 s on 16 vCPUs (AMD EPYC).", "HSE06 band edges of a bulk crystal in our DFT code (40 atoms): 15 s on 60 vCPUs (AMD EPYC).", "r²SCAN+rVV10 relaxation of a slab in our DFT code, 5 runs (147 to 307 atoms): 95 to 1,821 s each on 16 vCPUs (AMD EPYC).", "r²SCAN+rVV10 single point of a slab in our DFT code, 5 runs (147 to 307 atoms): 44 to 255 s each on 16 vCPUs (AMD EPYC)."]}